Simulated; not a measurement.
{"formula": "KAgPuS3", "space_group": "Cmcm", "property": "orbital make-up of the electronic states", "method": {"name": "r²SCAN+rVV10, with Löwdin's projections of the states", "program": "our DFT code", "known_error": "In our tests on 61 crystals, our DFT code and VASP agreed within 0.05 eV on a centre and 1 point on a share nine times in ten, but another choice of orbitals often changes a share by 10 to 60% of itself, and typically moves a centre by 0.1 eV, or by 0.3 for an early metal's d and 0.7 for a metal's p."}, "notes": ["Our DFT code projects the states on free atoms' orbitals, made orthogonal by Löwdin's method, and our own script averages over energy, so counts and shares are approximate.", "A shell's centre is the mean energy of the middle 80% of its filled states, over all its element's atoms, and its marks are the means around their 10% and 90% points. Its count includes its share of the bonds, so a formally empty shell has one too.", "Energies are from the valence-band top, and states are counted down to −12 eV, or −17 for K 3p, Pu 6d and S 3p. A shell may have gaps between its marks, so its centre is a mean and needn't be a level. Weight in a distant band can pull a mark far out, and the centre too.", "In reality the 5f states of Pu are much changed by spin–orbit coupling and by correlation, which are left out, so their figures are only a rough guide.", "The shares of the highest filled and the lowest empty state are means over any states that are degenerate with them. Those within 0.3 eV can differ, since a flatter band nearby can outweigh that state.", "The rest of the states lies in shells that aren't named, such as most elements' outer s, or in no orbital, as between the atoms. Most metals' empty p shells aren't projected on, so their neighbours' counts and shares take in part of that weight.", "The d shell of Pu is wide enough to take in part of the neighbours' states, so its weight in the filled states can be too high.", "The remaining notes are on the crystal's structure and ground state.", "A partly filled 5f shell has several states in r²SCAN, and a calculation can end in one that is up to 0.1 eV per atom above the lowest, with another gap and another ranking of the magnetic orders.", "r²SCAN puts the filled 5f levels of plutonium too high and the empty ones too low, so the real gap may be much wider than r²SCAN's.", "r²SCAN+rVV10 can choose the wrong magnetic order, or give one to a crystal that really has none."], "caution": "The crystal's structure or ground state is in some doubt; see the notes after the results.", "structure": {"cell": {"a": 4.093, "b": 13.676, "c": 10.436}, "sites": [["K", "4c", 0, 0.2601, 0.25], ["Ag", "4c", 0, 0.5482, 0.25], ["Pu", "4a", 0, 0, 0], ["S", "4c", 0, 0.9373, 0.25], ["S", "8f", 0, 0.3723, 0.539]], "relaxed_in": "r²SCAN+rVV10", "starting_structure": "a guess, made by putting other elements into another crystal's structure, and relaxing or resizing it with learned potentials"}, "values": {"filled_shells": {"K 3p": {"electrons_per_atom": 6.0, "centre_eV": -13.52, "lower_mark_eV": -13.7, "upper_mark_eV": -13.3}, "Ag 4d": {"electrons_per_atom": 9.7, "centre_eV": -4.07, "lower_mark_eV": -4.9, "upper_mark_eV": -1.6}, "Pu 6d": {"electrons_per_atom": 2.5, "centre_eV": null, "lower_mark_eV": null, "upper_mark_eV": -1.5}, "Pu 5f": {"electrons_per_atom": 5.1, "centre_eV": -1.42, "lower_mark_eV": -2.4, "upper_mark_eV": -0.5}, "S 3p": {"electrons_per_atom": 4.6, "centre_eV": -2.42, "lower_mark_eV": -4.6, "upper_mark_eV": -0.8}}, "shares_within_0.3_eV_of_the_valence_band_top_percent": {"Pu 5f": 63, "S 3p": 28, "Ag 4d": 5, "Pu 6d": 1, "the rest": 2}, "shares_within_0.3_eV_of_the_conduction_band_bottom_percent": {"Pu 5f": 87, "S 3p": 9, "Ag 4d": 1, "Pu 6d": 1, "the rest": 2}, "shares_of_the_highest_filled_state_percent": {"Pu 5f": 72, "S 3p": 22, "Ag 4d": 6, "the rest": 1}, "shares_of_the_lowest_empty_state_percent": {"Pu 5f": 98, "the rest": 1}}, "ground_state": {"method": "r²SCAN+rVV10", "program": "our DFT code", "energy_above_hull_meV_per_atom": 0, "magnetic_order": "antiferromagnetic", "kind_of_order_is_decided_in_this_method": false}, "notes_on_the_results": {"notes": ["Part of Pu 6d lies far down, among the s bands, which pull its lower mark down to −12.4 eV, and can pull its centre too, which comes out at −4.71 eV, so neither is given as a value.", "The highest energy at which K 3p holds most of the states is −13.42 eV, and the next band begins 0.30 eV above that.", "The remaining notes are on the crystal's structure and ground state.", "The ground state's moments on plutonium are the spins alone, without the orbital moments that spin–orbit coupling brings. The real moments on plutonium, and their order, may be quite different, or they may vanish.", "The magnetic order is undecided, since the lowest states are too close to rank with confidence."]}, "run_times": {"this_property": ["Our DFT code, r²SCAN+rVV10 single point with density of states (24 atoms, 63 k-points, 336-point k-mesh for the density of states, spin-polarised): 2.5 min on 16 vCPUs (Intel Xeon)."]}}